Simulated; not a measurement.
{"formula": "Sr2BeGe2O7", "space_group": "P-42_1m", "property": "band gap", "method": {"name": "HSE06, without phonons or spin–orbit coupling, but for the values that name the coupling", "program": "dft", "known_error": "In our tests on crystals other than halides to which it gave 4 to 6 eV, HSE06 missed 14 measured band gaps by 0.4 eV on average, nearly always too narrow, and 28 edges of absorption by as much, either way."}, "notes": ["HSE06's band edges were sought on its k-mesh, at points where the ground state's bands lie at or near their edges, and where its own levels pointed to a narrower gap. So a place that symmetry doesn't fix is usually taken from those bands, and is only rough.", "Coordinates of k are in the reciprocal axes of the conventional cell."], "values": {"band_gap_eV": 5.59, "gap_type": "indirect", "valence_top_at": "near k = (0.27, 0.27, 0.47)", "conduction_bottom_at": "Γ", "least_direct_gap_eV": 5.76, "least_direct_gap_at": "Γ", "band_gap_with_spin_orbit_eV": 5.59}, "structure": {"cell": {"a": 7.732, "c": 5.377}, "sites": [["Sr", "4e", 0.1643, 0.6643, 0.4884], ["Be", "2a", 0, 0, 0], ["Ge", "4e", 0.3501, 0.8501, 0.0285], ["O", "2c", 0, 0.5, 0.8323], ["O", "4e", 0.3615, 0.8615, 0.7089], ["O", "8f", 0.0849, 0.157, 0.8261]], "relaxed_in": "r²SCAN", "starting_structure": "a guess, made by putting other elements into another crystal's structure, and relaxing or resizing it with learned potentials"}, "ground_state": {"method": "r²SCAN", "program": "dft", "energy_above_hull_meV_per_atom": 0, "band_gap_eV": 4.44, "magnetic_order": "none"}, "notes_on_the_results": {"notes": ["Spin–orbit coupling doesn't change the gap in r²SCAN on this structure, and so is taken not to change HSE06's."]}, "run_times": {"this_property": ["HSE06 single point with band energies (24 atoms, 16 k-points, bands at 1 k-point): 18 s on 16 vCPUs (AMD EPYC).", "r²SCAN+SOC single point with band energies (24 atoms, 45 k-points, with a search for the band edges over many further k-points): 98 s on 16 vCPUs (Intel Xeon).", "Together these used 31 vCPU-minutes.", "Of these, the runs added for a study of the band edges with spin–orbit coupling (methods run: r²SCAN+SOC) used 26 vCPU-minutes.", "A calculation may also rest on runs that weren't added for it."]}}